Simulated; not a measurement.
{"formula": "CaCu3In2", "space_group": "Cmcm", "property": "Bader charges", "method": {"name": "r²SCAN, with Bader's analysis of the density", "program": "our DFT code", "known_error": "In our tests on over 100 crystals, our DFT code's and VASP's mean charges of an element differed by 0.01 e in the median, and by about 0.3 e at most, in perchlorates, where our DFT code's match a calculation with all the electrons."}, "notes": ["Sites are numbered by element in the order of the structure's list, and are given only where an element's atoms differ by 0.05 e or more.", "A Bader charge is not an oxidation state: in a salt it's usually smaller, and in an alloy it also counts how the atoms share the space.", "Our own script averages the atoms' charges, and gives any maximum of the density on a bond between two like atoms of a non-metal or metalloid to those atoms.", "Electrons between the atoms, as in an electride, count as an atom's unless the density has a maximum there."], "caution": "The crystal's structure or ground state is in some doubt; see the notes after the results.", "values": {"mean_charges_e": {"Ca": 1.41, "Cu": -0.47, "In": 0.0}, "charges_of_unlike_sites_e": {"Cu1": -0.41, "Cu2": -0.5}, "mean_basin_volumes_Å3": {"Ca": 14.8, "Cu": 18.3, "In": 23.1}}, "structure": {"cell": {"a": 10.127, "b": 7.721, "c": 5.925}, "sites": [["Ca", "4c", 0, 0.1704, 0.25], ["Cu", "4c", 0, 0.5523, 0.25], ["Cu", "8g", 0.1276, 0.8078, 0.25], ["In", "8e", 0.2853, 0, 0]], "relaxed_in": "r²SCAN", "starting_structure": "a guess, made by putting other elements into a known structure and scaling its cell"}, "ground_state": {"method": "r²SCAN", "program": "our DFT code", "energy_above_hull_meV_per_atom": 159, "magnetic_order": "none"}, "notes_on_the_results": {"notes": ["The remaining notes are on the crystal's structure and ground state.", "The crystal's relaxation moved far from the starting structure."]}, "run_times": {"this_property": ["Our DFT code, r²SCAN single point with Bader charges (12 atoms, 420 k-points): 13 s on 16 vCPUs (AMD EPYC)."]}}